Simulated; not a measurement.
{"formula": "Nb5Te8", "space_group": "P312", "property": "Bader charges", "method": {"name": "r²SCAN+rVV10, with Bader's analysis of the density", "program": "our DFT code", "known_error": "In our tests on over 100 crystals, our DFT code's and VASP's mean charges of an element differed by 0.01 e in the median, and by about 0.3 e at most, in perchlorates, where our DFT code's match a calculation with all the electrons."}, "notes": ["Sites are numbered by element in the order of the structure's list, and are given only where an element's atoms differ by 0.05 e or more.", "A Bader charge is not an oxidation state: in a salt it's usually smaller, and in an alloy it also counts how the atoms share the space.", "Our own script averages the atoms' charges, and gives any maximum of the density on a bond between two like atoms of a non-metal or metalloid to those atoms.", "Electrons between the atoms, as in an electride, count as an atom's unless the density has a maximum there.", "The values leave out spin–orbit coupling.", "The remaining notes are on the crystal's structure and ground state.", "r²SCAN+rVV10 can give a metal moments that are too large, or that the real one lacks, and can choose the wrong order."], "caution": "The crystal's structure or ground state is in some doubt; see the notes after the results.", "structure": {"cell": {"a": 6.472, "c": 27.737}, "sites": [["Nb", "1a", 0, 0, 0], ["Nb", "2g", 0, 0, 0.1246], ["Nb", "2g", 0, 0, 0.3783], ["Nb", "2h", "1/3", "2/3", 0.1271], ["Nb", "2h", "1/3", "2/3", 0.2523], ["Nb", "2h", "1/3", "2/3", 0.3771], ["Nb", "2i", "2/3", "1/3", 0.1259], ["Nb", "2i", "2/3", "1/3", 0.3783], ["Te", "6l", 0.0013, 0.3427, 0.0617], ["Te", "6l", 0.0016, 0.3349, 0.5576], ["Te", "6l", 0.3321, 0.0084, 0.1902], ["Te", "6l", 0.3335, 0.0072, 0.6865]], "relaxed_in": "r²SCAN+rVV10", "starting_structure": "a guess, made by putting other elements into another crystal's structure, and relaxing or resizing it with learned potentials"}, "values": {"mean_charges_e": {"Nb": 1.13, "Te": -0.7}, "charges_of_unlike_sites_e": {"Nb1": 1.14, "Nb2": 1.1, "Nb3": 1.14, "Nb4": 1.1, "Nb5": 1.14, "Nb6": 1.15, "Nb7": 1.1, "Nb8": 1.14, "Te1": -0.74, "Te2": -0.59, "Te3": -0.73, "Te4": -0.76}, "mean_basin_volumes_Å3": {"Nb": 16.4, "Te": 31.7}}, "ground_state": {"method": "r²SCAN+rVV10", "program": "our DFT code", "energy_above_hull_meV_per_atom": 20, "magnetic_order": "ferrimagnetic", "kind_of_order_is_decided_in_this_method": false}, "notes_on_the_results": {"notes": ["The remaining notes are on the crystal's structure and ground state.", "The magnetic order is undecided, since the lowest states are too close to rank with confidence."]}, "run_times": {"this_property": ["Our DFT code, r²SCAN+rVV10 single point with Bader charges (39 atoms, 128 k-points, spin-polarised): 7.7 min on 16 vCPUs (Intel Xeon)."]}}